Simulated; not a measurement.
{"series": "Thermal ALD on NiSi(010) with SiH3Cl", "what_changes": "the metal's precursor", "about": "These values are gathered from the members' own records, and the series may have further members that aren't given here. A pair of members is compared in the methods that have both. The methods disagree on it if two put it in opposite orders, each by more than any stated margin, and it's otherwise too close to tell if one is within that margin. Signs are counted likewise. A percentage is null where the mean size is within the margin. Agreement between methods doesn't show that they're right.", "quantities": [{"quantity": "the lowest temperature at which the film grows, limited or not, in K", "methods_and_checks": ["Our own mean-field simulations of thermal ALD on one face of the film, every 25 °C from 50 to 650 °C, with rate constants from plane-wave DFT: rev-vdW-DF2's structures and vibrations, and each functional's single points. Doses are 10 Pa of the precursor for 2 s and 100 Pa of each co-reactant for 10 s. optB88-vdW is close kin to rev-vdW-DF2, and RPBE has no dispersion, which can give a molecule a false barrier to landing. The model has only the film's own surface and buries free carbon only where a quantity says so, so it can miss the decomposition that ends a real window. It assumes that by-products never return, so that an uphill cycle can run, that a dose of Si or B limits itself, and that just one layer of a compound film can react in a cycle, and mixes freely. It also assumes that H and a co-reactant's own species don't crowd the precursor's, though in DFT's layers they do. Many windows rest on that, so a note gives rev-vdW-DF2's value with shared crowding where it differs. Each cycle has its own list of steps, whose choice can change a carbon-bearing precursor's growth hundreds of times, and decide whether there is any. A full layer can jam, since a step's products need their whole size in it, which can give a false lack of growth. Growth can be very sensitive to those sizes: making one residue 7% smaller cut one cycle's a hundredfold, and giving fragments that differ only in H their own sizes, in place of one, moved some onsets by over 200 K, in several functionals alike. Growth counts as the film's where it's near its composition, the precursor doesn't go on depositing with its residues, and no one foreign solid stays favoured, with over one atom a nm² of its foreign elements on the face, through all the doses (in unlimited growth, the precursor's) of the last cycle, or of most of the last ones where they swing. One usually is after some dose, so a real film may be impure. Growth doesn't count as self-limited where a longer dose of the precursor, or of a co-reactant with Al or Zn, was found to raise the deposit steeply, to several layers. All four functionals put every checked deposition from a halide, a carbonyl or RuO4 too far uphill, by about half of its enthalpy's mean size, so a lack of growth, or etching, may be false even where they agree. This model missed our pass mark against published processes (70% of each outcome right, and temperatures within 50 K, better than guessing their median and 75% in order). So did an earlier version, whose cases guided its changes. It ran at its own doses, on flat faces, and is fitted to no case, but wasn't built blind to any. Growth counted, self-limited or not, at any temperature that the paper tried, unless one foreign solid stayed favoured. The figures are rev-vdW-DF2's. Its new cases are too few for a pass. Of 6 processes that grew the metal, it grew it in 3, but all of those are just old cases with one more dose. In 6 that grew an oxide or a nitride, it grew no metal, but nothing else either. For 7 precursors, its temperatures of decomposition were a mean 219 K from the published ones (42% of the absolute temperature; +162 K with its sign), or 120 K (23%; +40 K) if their carbon can become graphite, against 85 K for guessing their median. Many of the published ones are only upper bounds, and one is disputed. On the old cases, which are no test of the changes, it grew the metal in 19 of the 24 that did (RPBE in 4, and rev-vdW-DF2 in 2 if every adsorbate crowds every other), and wrongly in 3 of the 11 that didn't. It was off by 78 K (16%; +58 K) in 18 lowest reported temperatures of growth, against 47 K for guessing, and by 267 K (50%; +255 K) in 8 of decomposition, or 126 K (24%; +37 K) with graphite, against 86 K. Temperatures outside 50 to 650 °C count as those ends, and without graphite 9 of the 15 precursors didn't decompose below 650 °C. Most of the processes that grew the metal burn the ligands of Ru, Rh or Ir, and none confirms the model's growth from a chloride, or of a silicide or an aluminide. The model also missed our pass mark on published processes for Co, Cu, Ni, Pt, W and four nitrides, with no silicide or aluminide among them. They were listed beforehand, but the model was then changed after runs on closely related cycles, and a few weren't calculated. In rev-vdW-DF2 it grew the metal in 13 of 15 that did (7 if every adsorbate crowds every other, and 4 in RPBE), though two of those were only a Cu precursor's own decomposition. The count stayed at 13 until more of nitrogen's steps were added, which made it 14, but that came after these results had been seen, so the gain is no test. It grew the metal in just 2 of 12 more that had been set aside as poorer tests. It grew a conducting nitride in 2 of 10 that did, and only from 450 °C. Of 28 that gave an oxide, another nitride or nothing, it wrongly grew the conductor in 11 (4 with that crowding), and nothing in 14. With O₂ or O₃ as the only co-reactant, all 12 processes of Co, Cu, Ni and W really gave oxides, but it gave the metal in 7. It was off by a mean 122 K (23% of the absolute temperature; +89 K with its sign) in 11 lowest reported temperatures of growth, most of all on the nitrides, against 79 K for guessing their median. In 11 temperatures of decomposition, many only bounds and none on Cu or Ni, it was off by 264 K (51%; +264 K), or 135 K (26%; +84 K) with graphite, against 66 K. Those figures count as 650 °C the 2 that didn't grow below that, and the 7 that didn't decompose (1 with graphite)."], "members": [{"member": "Ni(CH2CHCH2)2", "note": "None up to 923 K in rev-vdW-DF2, r²SCAN+rVV10 and RPBE. Perhaps lower in optB88-vdW. How much of it would form wasn't calculated. Any metal from the precursor by itself grows at this compound face's rates, though it would soon cover the face, so such growth may be false. As the precursor lands, a ligand already lets go of much of its hold on the metal, so its binding includes that, and its first barriers aren't those of the whole molecule. Whether a search finds such a form is partly chance, and can make similar precursors' binding differ by over 2 eV. The precursor's carbon has no sink in the model's main runs, so any that stays shuts the face, and limits the growth by assumption. A lack of deposition by the precursor alone, or a window's upper end, is therefore no sign that it's stable. In the other limit, if its carbon can also become graphite with no barrier, which may be too easy, the precursor alone first goes on depositing at 150 °C in rev-vdW-DF2. Only bare C atoms and chains become graphite, so any other fragments can jam the face, and delay that by over 100 K. NiCl2 leaves as fast as its vapour pressure in the model allows at 525 to 550 °C in r²SCAN+rVV10. That rate is an upper bound, and the pressure can be several powers of ten off, so any etching, onset or end of growth there is unsure. Growth counts as self-limited at 325 °C in RPBE, though it's unlimited at a lower temperature. Only thresholds tell the two apart, so it may still rise in step with the dose. In rev-vdW-DF2 at 75 °C a dose converts or removes nearly all of the main solid in the one layer within reach, so with a deeper reach it might go on. Near or below the simulated amounts of Ni* and CH2CHCH2*, DFT's layers rebuild the face or react, so their saturation is unsure, and a real face may go on reacting."}, {"member": "Ni(CH2CHCH2)Cp", "note": "None up to 923 K in rev-vdW-DF2 and RPBE. Perhaps lower in optB88-vdW. How much of it would form wasn't calculated. At 75 °C in r²SCAN+rVV10 the deposit's ratio of Si to Ni is over an eighth off 1, so some or all of it is another silicide or the metal, though it counts as NiSi. Any metal from the precursor by itself grows at this compound face's rates, though it would soon cover the face, so such growth may be false. As the precursor lands, a ligand already lets go of much of its hold on the metal, so its binding includes that, and its first barriers aren't those of the whole molecule. Whether a search finds such a form is partly chance, and can make similar precursors' binding differ by over 2 eV. The precursor's carbon has no sink in the model's main runs, so any that stays shuts the face, and limits the growth by assumption. A lack of deposition by the precursor alone, or a window's upper end, is therefore no sign that it's stable. In the other limit, if its carbon can also become graphite with no barrier, which may be too easy, the precursor alone first goes on depositing at 175 °C in rev-vdW-DF2. Only bare C atoms and chains become graphite, so any other fragments can jam the face, and delay that by over 100 K. Growth counts as self-limited at 475 °C in RPBE, though it's unlimited at a lower temperature. Only thresholds tell the two apart, so it may still rise in step with the dose. At 50 °C in optB88-vdW the cycles don't settle, but swing, and their mean is given. Such swings need the model's uniform layer, and may not be real. In rev-vdW-DF2 at 75 °C a dose converts or removes nearly all of the main solid in the one layer within reach, so with a deeper reach it might go on. Near or below the simulated amounts of Ni*, DFT's layers rebuild the face or react, so their saturation is unsure, and a real face may go on reacting.", "r²SCAN+rVV10": 348.0}, {"member": "Ni(CO)4", "note": "None up to 923 K in rev-vdW-DF2, r²SCAN+rVV10, optB88-vdW and RPBE. How much of it would form wasn't calculated. Any metal from the precursor by itself grows at this compound face's rates, though it would soon cover the face, so such growth may be false. The precursor's carbon has no sink in the model's main runs, so any that stays shuts the face, and limits the growth by assumption. A lack of deposition by the precursor alone, or a window's upper end, is therefore no sign that it's stable. In the other limit, if its carbon can also become graphite with no barrier, which may be too easy, the precursor alone first goes on depositing at 50 °C in rev-vdW-DF2. Only bare C atoms and chains become graphite, so any other fragments can jam the face, and delay that by over 100 K. NiCl2 leaves as fast as its vapour pressure in the model allows at 525 to 550 °C in r²SCAN+rVV10. That rate is an upper bound, and the pressure can be several powers of ten off, so any etching, onset or end of growth there is unsure. In rev-vdW-DF2 at 50 to 150 °C a dose converts or removes nearly all of the main solid in the one layer within reach, so with a deeper reach it might go on. Near or below the simulated amounts of Ni* and O*, DFT's layers rebuild the face or react, so their saturation is unsure, and a real face may go on reacting."}, {"member": "Ni(EtCp)2", "note": "None up to 923 K in rev-vdW-DF2, r²SCAN+rVV10, optB88-vdW and RPBE. In rev-vdW-DF2 and optB88-vdW it may lie at a temperature above 673 K whose equations couldn't be integrated. Any metal from the precursor by itself grows at this compound face's rates, though it would soon cover the face, so such growth may be false. The precursor's carbon has no sink in the model's main runs, so any that stays shuts the face, and limits the growth by assumption. A lack of deposition by the precursor alone, or a window's upper end, is therefore no sign that it's stable. In the other limit, if its carbon can also become graphite with no barrier, which may be too easy, the precursor alone first goes on depositing at 400 °C in rev-vdW-DF2. Only bare C atoms and chains become graphite, so any other fragments can jam the face, and delay that by over 100 K. Growth counts as self-limited at 350 to 375 °C in optB88-vdW, though it's unlimited at a lower temperature. Only thresholds tell the two apart, so it may still rise in step with the dose. At 375 to 400 °C in rev-vdW-DF2 the cycles don't settle, but swing, and their mean is given. Such swings need the model's uniform layer, and may not be real."}, {"member": "Ni(Me-amd)2", "note": "None up to 923 K in rev-vdW-DF2, r²SCAN+rVV10, optB88-vdW and RPBE. The cycles already deposit from 398 K in RPBE (solid Si3N4), and only the favouring of that solid keeps this from counting. How much of it would form wasn't calculated. Any metal from the precursor by itself grows at this compound face's rates, though it would soon cover the face, so such growth may be false. As the precursor lands, a ligand already lets go of much of its hold on the metal, so its binding includes that, and its first barriers aren't those of the whole molecule. Whether a search finds such a form is partly chance, and can make similar precursors' binding differ by over 2 eV. The precursor's carbon has no sink in the model's main runs, so any that stays shuts the face, and limits the growth by assumption. A lack of deposition by the precursor alone, or a window's upper end, is therefore no sign that it's stable. In the other limit, if its carbon can also become graphite with no barrier, which may be too easy, the precursor alone first goes on depositing at 175 °C in rev-vdW-DF2. Only bare C atoms and chains become graphite, so any other fragments can jam the face, and delay that by over 100 K. At 125 to 150 °C in rev-vdW-DF2 the cycles don't settle, but swing, and their mean is given. Such swings need the model's uniform layer, and may not be real. In rev-vdW-DF2 at 200 to 250 °C a dose converts or removes nearly all of the main solid in the one layer within reach, so with a deeper reach it might go on. Near or below the simulated amounts of Ni*, DFT's layers rebuild the face or react, so their saturation is unsure, and a real face may go on reacting."}, {"member": "Ni(PF3)4", "note": "None up to 923 K in rev-vdW-DF2, r²SCAN+rVV10, optB88-vdW and RPBE. "}, {"member": "Ni(acac)2", "note": "None up to 923 K in rev-vdW-DF2, r²SCAN+rVV10, optB88-vdW and RPBE. As the precursor lands, a ligand already lets go of much of its hold on the metal, so its binding includes that, and its first barriers aren't those of the whole molecule. Whether a search finds such a form is partly chance, and can make similar precursors' binding differ by over 2 eV. The precursor's carbon has no sink in the model's main runs, so any that stays shuts the face, and limits the growth by assumption. A lack of deposition by the precursor alone, or a window's upper end, is therefore no sign that it's stable. In the other limit, if its carbon can also become graphite with no barrier, which may be too easy, the precursor alone still stops up to 650 °C in rev-vdW-DF2. Other residues, or fragments that don't reach bare C, can still shut the face, so that is no sign of stability either. Near or below the simulated amounts of O*, DFT's layers rebuild the face or react, so their saturation is unsure, and a real face may go on reacting."}, {"member": "Ni(dmap)2", "note": "None up to 923 K in rev-vdW-DF2, r²SCAN+rVV10, optB88-vdW and RPBE. How much of it would form wasn't calculated. Any metal from the precursor by itself grows at this compound face's rates, though it would soon cover the face, so such growth may be false. As the precursor lands, a ligand already lets go of much of its hold on the metal, so its binding includes that, and its first barriers aren't those of the whole molecule. Whether a search finds such a form is partly chance, and can make similar precursors' binding differ by over 2 eV. The precursor's carbon has no sink in the model's main runs, so any that stays shuts the face, and limits the growth by assumption. A lack of deposition by the precursor alone, or a window's upper end, is therefore no sign that it's stable. In the other limit, if its carbon can also become graphite with no barrier, which may be too easy, the precursor alone first goes on depositing at 200 °C in rev-vdW-DF2. Only bare C atoms and chains become graphite, so any other fragments can jam the face, and delay that by over 100 K. At 50 °C in optB88-vdW the cycles don't settle, but swing, and their mean is given. Such swings need the model's uniform layer, and may not be real. In rev-vdW-DF2 at 100 to 350 °C a dose converts or removes nearly all of the main solid in the one layer within reach, so with a deeper reach it might go on. Near or below the simulated amounts of Ni* and O*, DFT's layers rebuild the face or react, so their saturation is unsure, and a real face may go on reacting."}, {"member": "Ni(iPr-amd)2", "note": "None up to 923 K in rev-vdW-DF2, r²SCAN+rVV10, optB88-vdW and RPBE. Any metal from the precursor by itself grows at this compound face's rates, though it would soon cover the face, so such growth may be false. As the precursor lands, a ligand already lets go of much of its hold on the metal, so its binding includes that, and its first barriers aren't those of the whole molecule. Whether a search finds such a form is partly chance, and can make similar precursors' binding differ by over 2 eV. The precursor's carbon has no sink in the model's main runs, so any that stays shuts the face, and limits the growth by assumption. A lack of deposition by the precursor alone, or a window's upper end, is therefore no sign that it's stable. In the other limit, if its carbon can also become graphite with no barrier, which may be too easy, the precursor alone still stops up to 650 °C in rev-vdW-DF2. Other residues, or fragments that don't reach bare C, can still shut the face, so that is no sign of stability either. Near or below the simulated amounts of N*, DFT's layers rebuild the face or react, so their saturation is unsure, and a real face may go on reacting."}, {"member": "Ni(iPr-dad)2", "note": "None up to 923 K in rev-vdW-DF2, r²SCAN+rVV10, optB88-vdW and RPBE. Any metal from the precursor by itself grows at this compound face's rates, though it would soon cover the face, so such growth may be false. The precursor's carbon has no sink in the model's main runs, so any that stays shuts the face, and limits the growth by assumption. A lack of deposition by the precursor alone, or a window's upper end, is therefore no sign that it's stable. In the other limit, if its carbon can also become graphite with no barrier, which may be too easy, the precursor alone first goes on depositing at 625 °C in rev-vdW-DF2. Only bare C atoms and chains become graphite, so any other fragments can jam the face, and delay that by over 100 K. Growth counts as self-limited at 225 to 250 °C in RPBE, though it's unlimited at a lower temperature. Only thresholds tell the two apart, so it may still rise in step with the dose. Near or below the simulated amounts of N*, DFT's layers rebuild the face or react, so their saturation is unsure, and a real face may go on reacting."}, {"member": "Ni(tmeda)Cl2", "note": "None up to 923 K in rev-vdW-DF2, r²SCAN+rVV10 and optB88-vdW. At 175 and 250 °C in RPBE the deposit's ratio of Si to Ni is over an eighth off 1, so some or all of it is another silicide or the metal, though it counts as NiSi. Any metal from the precursor by itself grows at this compound face's rates, though it would soon cover the face, so such growth may be false. The precursor's carbon has no sink in the model's main runs, so any that stays shuts the face, and limits the growth by assumption. A lack of deposition by the precursor alone, or a window's upper end, is therefore no sign that it's stable. Only bare C atoms and chains become graphite, so any other fragments can jam the face, and delay that by over 100 K. Each functional takes free Ni(tmeda)Cl2 at its own lowest spin, with 0 unpaired electrons in rev-vdW-DF2, but 2 in r²SCAN+rVV10 and 2 in RPBE. On the face they all began from rev-vdW-DF2's spin, so one that favours another may bind it too weakly, by up to several tenths of an eV. In rev-vdW-DF2 at 50 to 400 °C a dose converts or removes nearly all of the main solid in the one layer within reach, so with a deeper reach it might go on. Near or below the simulated amounts of Ni*, DFT's layers rebuild the face or react, so their saturation is unsure, and a real face may go on reacting.", "RPBE": 448.0}, {"member": "NiCl2", "note": "None up to 923 K in rev-vdW-DF2, r²SCAN+rVV10 and optB88-vdW. At 175 and 275 °C in RPBE the deposit's ratio of Si to Ni is over an eighth off 1, so some or all of it is another silicide or the metal, though it counts as NiSi. For this halide the functionals may err downhill. rev-vdW-DF2's enthalpy of NiCl2(g) → Ni(s) + Cl2(g) at 25 °C is 0.29 eV, 63% under CCSD(T)'s 0.78 (which uses the metal's measured sublimation), and optB88-vdW's is near it. So their growth, above all by the precursor alone, may be false or begin too cold. Any metal from the precursor by itself grows at this compound face's rates, though it would soon cover the face, so such growth may be false. In rev-vdW-DF2 NiCl2's dose is over 10,000 times its vapour pressure at 50 to 275 °C, so it would probably just condense there. The model doesn't let it, so any growth there may be false. In rev-vdW-DF2 at 50 to 400 °C a dose converts or removes nearly all of the main solid in the one layer within reach, so with a deeper reach it might go on. Near or below the simulated amounts of Ni*, DFT's layers rebuild the face or react, so their saturation is unsure, and a real face may go on reacting.", "RPBE": 448.0}, {"member": "NiCp(NO)", "note": "None up to 923 K in rev-vdW-DF2, r²SCAN+rVV10, optB88-vdW and RPBE. Any metal from the precursor by itself grows at this compound face's rates, though it would soon cover the face, so such growth may be false. The precursor's carbon has no sink in the model's main runs, so any that stays shuts the face, and limits the growth by assumption. A lack of deposition by the precursor alone, or a window's upper end, is therefore no sign that it's stable. In the other limit, if its carbon can also become graphite with no barrier, which may be too easy, the precursor alone still stops up to 650 °C in rev-vdW-DF2. Other residues, or fragments that don't reach bare C, can still shut the face, so that is no sign of stability either."}, {"member": "NiCp2", "note": "None up to 923 K in rev-vdW-DF2, r²SCAN+rVV10, optB88-vdW and RPBE. Any metal from the precursor by itself grows at this compound face's rates, though it would soon cover the face, so such growth may be false. The precursor's carbon has no sink in the model's main runs, so any that stays shuts the face, and limits the growth by assumption. A lack of deposition by the precursor alone, or a window's upper end, is therefore no sign that it's stable. In the other limit, if its carbon can also become graphite with no barrier, which may be too easy, the precursor alone first goes on depositing at 375 °C in rev-vdW-DF2. Only bare C atoms and chains become graphite, so any other fragments can jam the face, and delay that by over 100 K. Growth counts as self-limited at 600 to 650 °C in rev-vdW-DF2; 475 and 600 to 650 °C in optB88-vdW, though it's unlimited at a lower temperature. Only thresholds tell the two apart, so it may still rise in step with the dose. "}]}, {"quantity": "the lowest temperature at which the precursor by itself goes on depositing its metal, or a carbide, nitride, oxide or phosphide of it, in K", "methods_and_checks": ["Our own mean-field simulations of thermal ALD on one face of the film, every 25 °C from 50 to 650 °C, with rate constants from plane-wave DFT: rev-vdW-DF2's structures and vibrations, and each functional's single points. Doses are 10 Pa of the precursor for 2 s and 100 Pa of each co-reactant for 10 s. optB88-vdW is close kin to rev-vdW-DF2, and RPBE has no dispersion, which can give a molecule a false barrier to landing. The model has only the film's own surface and buries free carbon only where a quantity says so, so it can miss the decomposition that ends a real window. It assumes that by-products never return, so that an uphill cycle can run, that a dose of Si or B limits itself, and that just one layer of a compound film can react in a cycle, and mixes freely. It also assumes that H and a co-reactant's own species don't crowd the precursor's, though in DFT's layers they do. Many windows rest on that, so a note gives rev-vdW-DF2's value with shared crowding where it differs. Each cycle has its own list of steps, whose choice can change a carbon-bearing precursor's growth hundreds of times, and decide whether there is any. A full layer can jam, since a step's products need their whole size in it, which can give a false lack of growth. Growth can be very sensitive to those sizes: making one residue 7% smaller cut one cycle's a hundredfold, and giving fragments that differ only in H their own sizes, in place of one, moved some onsets by over 200 K, in several functionals alike. Growth counts as the film's where it's near its composition, the precursor doesn't go on depositing with its residues, and no one foreign solid stays favoured, with over one atom a nm² of its foreign elements on the face, through all the doses (in unlimited growth, the precursor's) of the last cycle, or of most of the last ones where they swing. One usually is after some dose, so a real film may be impure. Growth doesn't count as self-limited where a longer dose of the precursor, or of a co-reactant with Al or Zn, was found to raise the deposit steeply, to several layers. All four functionals put every checked deposition from a halide, a carbonyl or RuO4 too far uphill, by about half of its enthalpy's mean size, so a lack of growth, or etching, may be false even where they agree. This model missed our pass mark against published processes (70% of each outcome right, and temperatures within 50 K, better than guessing their median and 75% in order). So did an earlier version, whose cases guided its changes. It ran at its own doses, on flat faces, and is fitted to no case, but wasn't built blind to any. Growth counted, self-limited or not, at any temperature that the paper tried, unless one foreign solid stayed favoured. The figures are rev-vdW-DF2's. Its new cases are too few for a pass. Of 6 processes that grew the metal, it grew it in 3, but all of those are just old cases with one more dose. In 6 that grew an oxide or a nitride, it grew no metal, but nothing else either. For 7 precursors, its temperatures of decomposition were a mean 219 K from the published ones (42% of the absolute temperature; +162 K with its sign), or 120 K (23%; +40 K) if their carbon can become graphite, against 85 K for guessing their median. Many of the published ones are only upper bounds, and one is disputed. On the old cases, which are no test of the changes, it grew the metal in 19 of the 24 that did (RPBE in 4, and rev-vdW-DF2 in 2 if every adsorbate crowds every other), and wrongly in 3 of the 11 that didn't. It was off by 78 K (16%; +58 K) in 18 lowest reported temperatures of growth, against 47 K for guessing, and by 267 K (50%; +255 K) in 8 of decomposition, or 126 K (24%; +37 K) with graphite, against 86 K. Temperatures outside 50 to 650 °C count as those ends, and without graphite 9 of the 15 precursors didn't decompose below 650 °C. Most of the processes that grew the metal burn the ligands of Ru, Rh or Ir, and none confirms the model's growth from a chloride, or of a silicide or an aluminide. The model also missed our pass mark on published processes for Co, Cu, Ni, Pt, W and four nitrides, with no silicide or aluminide among them. They were listed beforehand, but the model was then changed after runs on closely related cycles, and a few weren't calculated. In rev-vdW-DF2 it grew the metal in 13 of 15 that did (7 if every adsorbate crowds every other, and 4 in RPBE), though two of those were only a Cu precursor's own decomposition. The count stayed at 13 until more of nitrogen's steps were added, which made it 14, but that came after these results had been seen, so the gain is no test. It grew the metal in just 2 of 12 more that had been set aside as poorer tests. It grew a conducting nitride in 2 of 10 that did, and only from 450 °C. Of 28 that gave an oxide, another nitride or nothing, it wrongly grew the conductor in 11 (4 with that crowding), and nothing in 14. With O₂ or O₃ as the only co-reactant, all 12 processes of Co, Cu, Ni and W really gave oxides, but it gave the metal in 7. It was off by a mean 122 K (23% of the absolute temperature; +89 K with its sign) in 11 lowest reported temperatures of growth, most of all on the nitrides, against 79 K for guessing their median. In 11 temperatures of decomposition, many only bounds and none on Cu or Ni, it was off by 264 K (51%; +264 K), or 135 K (26%; +84 K) with graphite, against 66 K. Those figures count as 650 °C the 2 that didn't grow below that, and the 7 that didn't decompose (1 with graphite)."], "members": [{"member": "Ni(CH2CHCH2)2", "note": "Any metal from the precursor by itself grows at this compound face's rates, though it would soon cover the face, so such growth may be false. As the precursor lands, a ligand already lets go of much of its hold on the metal, so its binding includes that, and its first barriers aren't those of the whole molecule. Whether a search finds such a form is partly chance, and can make similar precursors' binding differ by over 2 eV. The precursor's carbon has no sink in the model's main runs, so any that stays shuts the face, and limits the growth by assumption. A lack of deposition by the precursor alone, or a window's upper end, is therefore no sign that it's stable. In the other limit, if its carbon can also become graphite with no barrier, which may be too easy, the precursor alone first goes on depositing at 150 °C in rev-vdW-DF2. Only bare C atoms and chains become graphite, so any other fragments can jam the face, and delay that by over 100 K. Near or below the simulated amounts of Ni* and CH2CHCH2*, DFT's layers rebuild the face or react, so their saturation is unsure, and a real face may go on reacting.", "rev-vdW-DF2": 448.0, "r²SCAN+rVV10": 498.0}, {"member": "Ni(CH2CHCH2)Cp", "note": "With shared crowding, 598 K. Any metal from the precursor by itself grows at this compound face's rates, though it would soon cover the face, so such growth may be false. As the precursor lands, a ligand already lets go of much of its hold on the metal, so its binding includes that, and its first barriers aren't those of the whole molecule. Whether a search finds such a form is partly chance, and can make similar precursors' binding differ by over 2 eV. The precursor's carbon has no sink in the model's main runs, so any that stays shuts the face, and limits the growth by assumption. A lack of deposition by the precursor alone, or a window's upper end, is therefore no sign that it's stable. In the other limit, if its carbon can also become graphite with no barrier, which may be too easy, the precursor alone first goes on depositing at 175 °C in rev-vdW-DF2. Only bare C atoms and chains become graphite, so any other fragments can jam the face, and delay that by over 100 K. Near or below the simulated amounts of Ni*, DFT's layers rebuild the face or react, so their saturation is unsure, and a real face may go on reacting.", "rev-vdW-DF2": 798.0, "r²SCAN+rVV10": 873.0, "optB88-vdW": 773.0, "RPBE": 548.0}, {"member": "Ni(CO)4", "note": "Perhaps lower in rev-vdW-DF2 and optB88-vdW. Any metal from the precursor by itself grows at this compound face's rates, though it would soon cover the face, so such growth may be false. The precursor's carbon has no sink in the model's main runs, so any that stays shuts the face, and limits the growth by assumption. A lack of deposition by the precursor alone, or a window's upper end, is therefore no sign that it's stable. In the other limit, if its carbon can also become graphite with no barrier, which may be too easy, the precursor alone first goes on depositing at 50 °C in rev-vdW-DF2. Only bare C atoms and chains become graphite, so any other fragments can jam the face, and delay that by over 100 K. Near or below the simulated amounts of Ni* and O*, DFT's layers rebuild the face or react, so their saturation is unsure, and a real face may go on reacting.", "r²SCAN+rVV10": 348.0, "RPBE": 598.0}, {"member": "Ni(EtCp)2", "note": "No temperature can be given in r²SCAN+rVV10 and RPBE. With shared crowding, 448 K. Any metal from the precursor by itself grows at this compound face's rates, though it would soon cover the face, so such growth may be false. The precursor's carbon has no sink in the model's main runs, so any that stays shuts the face, and limits the growth by assumption. A lack of deposition by the precursor alone, or a window's upper end, is therefore no sign that it's stable. In the other limit, if its carbon can also become graphite with no barrier, which may be too easy, the precursor alone first goes on depositing at 400 °C in rev-vdW-DF2. Only bare C atoms and chains become graphite, so any other fragments can jam the face, and delay that by over 100 K.", "rev-vdW-DF2": 723.0}, {"member": "Ni(Me-amd)2", "note": "Any metal from the precursor by itself grows at this compound face's rates, though it would soon cover the face, so such growth may be false. As the precursor lands, a ligand already lets go of much of its hold on the metal, so its binding includes that, and its first barriers aren't those of the whole molecule. Whether a search finds such a form is partly chance, and can make similar precursors' binding differ by over 2 eV. The precursor's carbon has no sink in the model's main runs, so any that stays shuts the face, and limits the growth by assumption. A lack of deposition by the precursor alone, or a window's upper end, is therefore no sign that it's stable. In the other limit, if its carbon can also become graphite with no barrier, which may be too easy, the precursor alone first goes on depositing at 175 °C in rev-vdW-DF2. Only bare C atoms and chains become graphite, so any other fragments can jam the face, and delay that by over 100 K. Near or below the simulated amounts of Ni*, DFT's layers rebuild the face or react, so their saturation is unsure, and a real face may go on reacting.", "rev-vdW-DF2": 448.0, "optB88-vdW": 448.0, "RPBE": 423.0}, {"member": "Ni(PF3)4", "note": "None up to 923 K in rev-vdW-DF2, r²SCAN+rVV10, optB88-vdW and RPBE. "}, {"member": "Ni(acac)2", "note": "No temperature can be given in rev-vdW-DF2, r²SCAN+rVV10, optB88-vdW and RPBE. As the precursor lands, a ligand already lets go of much of its hold on the metal, so its binding includes that, and its first barriers aren't those of the whole molecule. Whether a search finds such a form is partly chance, and can make similar precursors' binding differ by over 2 eV. The precursor's carbon has no sink in the model's main runs, so any that stays shuts the face, and limits the growth by assumption. A lack of deposition by the precursor alone, or a window's upper end, is therefore no sign that it's stable. In the other limit, if its carbon can also become graphite with no barrier, which may be too easy, the precursor alone still stops up to 650 °C in rev-vdW-DF2. Other residues, or fragments that don't reach bare C, can still shut the face, so that is no sign of stability either. Near or below the simulated amounts of O*, DFT's layers rebuild the face or react, so their saturation is unsure, and a real face may go on reacting."}, {"member": "Ni(dmap)2", "note": "Any metal from the precursor by itself grows at this compound face's rates, though it would soon cover the face, so such growth may be false. As the precursor lands, a ligand already lets go of much of its hold on the metal, so its binding includes that, and its first barriers aren't those of the whole molecule. Whether a search finds such a form is partly chance, and can make similar precursors' binding differ by over 2 eV. The precursor's carbon has no sink in the model's main runs, so any that stays shuts the face, and limits the growth by assumption. A lack of deposition by the precursor alone, or a window's upper end, is therefore no sign that it's stable. In the other limit, if its carbon can also become graphite with no barrier, which may be too easy, the precursor alone first goes on depositing at 200 °C in rev-vdW-DF2. Only bare C atoms and chains become graphite, so any other fragments can jam the face, and delay that by over 100 K. Near or below the simulated amounts of Ni* and O*, DFT's layers rebuild the face or react, so their saturation is unsure, and a real face may go on reacting.", "r²SCAN+rVV10": 498.0, "RPBE": 498.0}, {"member": "Ni(iPr-amd)2", "note": "No temperature can be given in optB88-vdW and RPBE. With shared crowding, 623 K. Any metal from the precursor by itself grows at this compound face's rates, though it would soon cover the face, so such growth may be false. As the precursor lands, a ligand already lets go of much of its hold on the metal, so its binding includes that, and its first barriers aren't those of the whole molecule. Whether a search finds such a form is partly chance, and can make similar precursors' binding differ by over 2 eV. The precursor's carbon has no sink in the model's main runs, so any that stays shuts the face, and limits the growth by assumption. A lack of deposition by the precursor alone, or a window's upper end, is therefore no sign that it's stable. In the other limit, if its carbon can also become graphite with no barrier, which may be too easy, the precursor alone still stops up to 650 °C in rev-vdW-DF2. Other residues, or fragments that don't reach bare C, can still shut the face, so that is no sign of stability either. Near or below the simulated amounts of N*, DFT's layers rebuild the face or react, so their saturation is unsure, and a real face may go on reacting.", "rev-vdW-DF2": 873.0, "r²SCAN+rVV10": 923.0}, {"member": "Ni(iPr-dad)2", "note": "With shared crowding, none. Any metal from the precursor by itself grows at this compound face's rates, though it would soon cover the face, so such growth may be false. The precursor's carbon has no sink in the model's main runs, so any that stays shuts the face, and limits the growth by assumption. A lack of deposition by the precursor alone, or a window's upper end, is therefore no sign that it's stable. In the other limit, if its carbon can also become graphite with no barrier, which may be too easy, the precursor alone first goes on depositing at 625 °C in rev-vdW-DF2. Only bare C atoms and chains become graphite, so any other fragments can jam the face, and delay that by over 100 K. Near or below the simulated amounts of N*, DFT's layers rebuild the face or react, so their saturation is unsure, and a real face may go on reacting.", "r²SCAN+rVV10": 823.0, "optB88-vdW": 873.0}, {"member": "Ni(tmeda)Cl2", "note": "Any metal from the precursor by itself grows at this compound face's rates, though it would soon cover the face, so such growth may be false. The precursor's carbon has no sink in the model's main runs, so any that stays shuts the face, and limits the growth by assumption. A lack of deposition by the precursor alone, or a window's upper end, is therefore no sign that it's stable. Only bare C atoms and chains become graphite, so any other fragments can jam the face, and delay that by over 100 K. Each functional takes free Ni(tmeda)Cl2 at its own lowest spin, with 0 unpaired electrons in rev-vdW-DF2, but 2 in r²SCAN+rVV10 and 2 in RPBE. On the face they all began from rev-vdW-DF2's spin, so one that favours another may bind it too weakly, by up to several tenths of an eV. Near or below the simulated amounts of Ni*, DFT's layers rebuild the face or react, so their saturation is unsure, and a real face may go on reacting."}, {"member": "NiCl2", "note": "For this halide the functionals may err downhill. rev-vdW-DF2's enthalpy of NiCl2(g) → Ni(s) + Cl2(g) at 25 °C is 0.29 eV, 63% under CCSD(T)'s 0.78 (which uses the metal's measured sublimation), and optB88-vdW's is near it. So their growth, above all by the precursor alone, may be false or begin too cold. Any metal from the precursor by itself grows at this compound face's rates, though it would soon cover the face, so such growth may be false. In rev-vdW-DF2 NiCl2's dose is over 10,000 times its vapour pressure at 50 to 275 °C, so it would probably just condense there. The model doesn't let it, so any growth there may be false. Near or below the simulated amounts of Ni*, DFT's layers rebuild the face or react, so their saturation is unsure, and a real face may go on reacting.", "rev-vdW-DF2": 448.0, "r²SCAN+rVV10": 923.0, "optB88-vdW": 498.0, "RPBE": 898.0}, {"member": "NiCp(NO)", "note": "Any metal from the precursor by itself grows at this compound face's rates, though it would soon cover the face, so such growth may be false. The precursor's carbon has no sink in the model's main runs, so any that stays shuts the face, and limits the growth by assumption. A lack of deposition by the precursor alone, or a window's upper end, is therefore no sign that it's stable. In the other limit, if its carbon can also become graphite with no barrier, which may be too easy, the precursor alone still stops up to 650 °C in rev-vdW-DF2. Other residues, or fragments that don't reach bare C, can still shut the face, so that is no sign of stability either.", "rev-vdW-DF2": 823.0, "r²SCAN+rVV10": 873.0, "optB88-vdW": 823.0, "RPBE": 823.0}, {"member": "NiCp2", "note": "No temperature can be given in r²SCAN+rVV10 and RPBE. Any metal from the precursor by itself grows at this compound face's rates, though it would soon cover the face, so such growth may be false. The precursor's carbon has no sink in the model's main runs, so any that stays shuts the face, and limits the growth by assumption. A lack of deposition by the precursor alone, or a window's upper end, is therefore no sign that it's stable. In the other limit, if its carbon can also become graphite with no barrier, which may be too easy, the precursor alone first goes on depositing at 375 °C in rev-vdW-DF2. Only bare C atoms and chains become graphite, so any other fragments can jam the face, and delay that by over 100 K.", "rev-vdW-DF2": 723.0, "optB88-vdW": 723.0}]}, {"quantity": "the lowest temperature at which one dose of the precursor by itself leaves a C atom a nm² in broken ligands, in K", "methods_and_checks": ["Our own mean-field simulations of thermal ALD on one face of the film, every 25 °C from 50 to 650 °C, with rate constants from plane-wave DFT: rev-vdW-DF2's structures and vibrations, and each functional's single points. Doses are 10 Pa of the precursor for 2 s and 100 Pa of each co-reactant for 10 s. optB88-vdW is close kin to rev-vdW-DF2, and RPBE has no dispersion, which can give a molecule a false barrier to landing. The model has only the film's own surface and buries free carbon only where a quantity says so, so it can miss the decomposition that ends a real window. It assumes that by-products never return, so that an uphill cycle can run, that a dose of Si or B limits itself, and that just one layer of a compound film can react in a cycle, and mixes freely. It also assumes that H and a co-reactant's own species don't crowd the precursor's, though in DFT's layers they do. Many windows rest on that, so a note gives rev-vdW-DF2's value with shared crowding where it differs. Each cycle has its own list of steps, whose choice can change a carbon-bearing precursor's growth hundreds of times, and decide whether there is any. A full layer can jam, since a step's products need their whole size in it, which can give a false lack of growth. Growth can be very sensitive to those sizes: making one residue 7% smaller cut one cycle's a hundredfold, and giving fragments that differ only in H their own sizes, in place of one, moved some onsets by over 200 K, in several functionals alike. Growth counts as the film's where it's near its composition, the precursor doesn't go on depositing with its residues, and no one foreign solid stays favoured, with over one atom a nm² of its foreign elements on the face, through all the doses (in unlimited growth, the precursor's) of the last cycle, or of most of the last ones where they swing. One usually is after some dose, so a real film may be impure. Growth doesn't count as self-limited where a longer dose of the precursor, or of a co-reactant with Al or Zn, was found to raise the deposit steeply, to several layers. All four functionals put every checked deposition from a halide, a carbonyl or RuO4 too far uphill, by about half of its enthalpy's mean size, so a lack of growth, or etching, may be false even where they agree. This model missed our pass mark against published processes (70% of each outcome right, and temperatures within 50 K, better than guessing their median and 75% in order). So did an earlier version, whose cases guided its changes. It ran at its own doses, on flat faces, and is fitted to no case, but wasn't built blind to any. Growth counted, self-limited or not, at any temperature that the paper tried, unless one foreign solid stayed favoured. The figures are rev-vdW-DF2's. Its new cases are too few for a pass. Of 6 processes that grew the metal, it grew it in 3, but all of those are just old cases with one more dose. In 6 that grew an oxide or a nitride, it grew no metal, but nothing else either. For 7 precursors, its temperatures of decomposition were a mean 219 K from the published ones (42% of the absolute temperature; +162 K with its sign), or 120 K (23%; +40 K) if their carbon can become graphite, against 85 K for guessing their median. Many of the published ones are only upper bounds, and one is disputed. On the old cases, which are no test of the changes, it grew the metal in 19 of the 24 that did (RPBE in 4, and rev-vdW-DF2 in 2 if every adsorbate crowds every other), and wrongly in 3 of the 11 that didn't. It was off by 78 K (16%; +58 K) in 18 lowest reported temperatures of growth, against 47 K for guessing, and by 267 K (50%; +255 K) in 8 of decomposition, or 126 K (24%; +37 K) with graphite, against 86 K. Temperatures outside 50 to 650 °C count as those ends, and without graphite 9 of the 15 precursors didn't decompose below 650 °C. Most of the processes that grew the metal burn the ligands of Ru, Rh or Ir, and none confirms the model's growth from a chloride, or of a silicide or an aluminide. The model also missed our pass mark on published processes for Co, Cu, Ni, Pt, W and four nitrides, with no silicide or aluminide among them. They were listed beforehand, but the model was then changed after runs on closely related cycles, and a few weren't calculated. In rev-vdW-DF2 it grew the metal in 13 of 15 that did (7 if every adsorbate crowds every other, and 4 in RPBE), though two of those were only a Cu precursor's own decomposition. The count stayed at 13 until more of nitrogen's steps were added, which made it 14, but that came after these results had been seen, so the gain is no test. It grew the metal in just 2 of 12 more that had been set aside as poorer tests. It grew a conducting nitride in 2 of 10 that did, and only from 450 °C. Of 28 that gave an oxide, another nitride or nothing, it wrongly grew the conductor in 11 (4 with that crowding), and nothing in 14. With O₂ or O₃ as the only co-reactant, all 12 processes of Co, Cu, Ni and W really gave oxides, but it gave the metal in 7. It was off by a mean 122 K (23% of the absolute temperature; +89 K with its sign) in 11 lowest reported temperatures of growth, most of all on the nitrides, against 79 K for guessing their median. In 11 temperatures of decomposition, many only bounds and none on Cu or Ni, it was off by 264 K (51%; +264 K), or 135 K (26%; +84 K) with graphite, against 66 K. Those figures count as 650 °C the 2 that didn't grow below that, and the 7 that didn't decompose (1 with graphite)."], "members": [{"member": "Ni(CH2CHCH2)2", "note": "Perhaps lower in rev-vdW-DF2, r²SCAN+rVV10, optB88-vdW and RPBE. With shared crowding, 373 K. Any metal from the precursor by itself grows at this compound face's rates, though it would soon cover the face, so such growth may be false. As the precursor lands, a ligand already lets go of much of its hold on the metal, so its binding includes that, and its first barriers aren't those of the whole molecule. Whether a search finds such a form is partly chance, and can make similar precursors' binding differ by over 2 eV. The precursor's carbon has no sink in the model's main runs, so any that stays shuts the face, and limits the growth by assumption. A lack of deposition by the precursor alone, or a window's upper end, is therefore no sign that it's stable. In the other limit, if its carbon can also become graphite with no barrier, which may be too easy, the precursor alone first goes on depositing at 150 °C in rev-vdW-DF2. Only bare C atoms and chains become graphite, so any other fragments can jam the face, and delay that by over 100 K. Near or below the simulated amounts of Ni* and CH2CHCH2*, DFT's layers rebuild the face or react, so their saturation is unsure, and a real face may go on reacting."}, {"member": "Ni(CH2CHCH2)Cp", "note": "Perhaps lower in rev-vdW-DF2, r²SCAN+rVV10, optB88-vdW and RPBE. With shared crowding, 348 K. Any metal from the precursor by itself grows at this compound face's rates, though it would soon cover the face, so such growth may be false. As the precursor lands, a ligand already lets go of much of its hold on the metal, so its binding includes that, and its first barriers aren't those of the whole molecule. Whether a search finds such a form is partly chance, and can make similar precursors' binding differ by over 2 eV. The precursor's carbon has no sink in the model's main runs, so any that stays shuts the face, and limits the growth by assumption. A lack of deposition by the precursor alone, or a window's upper end, is therefore no sign that it's stable. In the other limit, if its carbon can also become graphite with no barrier, which may be too easy, the precursor alone first goes on depositing at 175 °C in rev-vdW-DF2. Only bare C atoms and chains become graphite, so any other fragments can jam the face, and delay that by over 100 K. Near or below the simulated amounts of Ni*, DFT's layers rebuild the face or react, so their saturation is unsure, and a real face may go on reacting."}, {"member": "Ni(CO)4", "note": "None up to 923 K in RPBE. With shared crowding, none. Any metal from the precursor by itself grows at this compound face's rates, though it would soon cover the face, so such growth may be false. The precursor's carbon has no sink in the model's main runs, so any that stays shuts the face, and limits the growth by assumption. A lack of deposition by the precursor alone, or a window's upper end, is therefore no sign that it's stable. In the other limit, if its carbon can also become graphite with no barrier, which may be too easy, the precursor alone first goes on depositing at 50 °C in rev-vdW-DF2. Only bare C atoms and chains become graphite, so any other fragments can jam the face, and delay that by over 100 K. Near or below the simulated amounts of Ni* and O*, DFT's layers rebuild the face or react, so their saturation is unsure, and a real face may go on reacting.", "r²SCAN+rVV10": 848.0, "optB88-vdW": 823.0}, {"member": "Ni(EtCp)2", "note": "None up to 923 K in RPBE. Perhaps lower in rev-vdW-DF2, r²SCAN+rVV10 and optB88-vdW. Any metal from the precursor by itself grows at this compound face's rates, though it would soon cover the face, so such growth may be false. The precursor's carbon has no sink in the model's main runs, so any that stays shuts the face, and limits the growth by assumption. A lack of deposition by the precursor alone, or a window's upper end, is therefore no sign that it's stable. In the other limit, if its carbon can also become graphite with no barrier, which may be too easy, the precursor alone first goes on depositing at 400 °C in rev-vdW-DF2. Only bare C atoms and chains become graphite, so any other fragments can jam the face, and delay that by over 100 K."}, {"member": "Ni(Me-amd)2", "note": "Perhaps lower in rev-vdW-DF2, r²SCAN+rVV10, optB88-vdW and RPBE. With shared crowding, 348 K. Any metal from the precursor by itself grows at this compound face's rates, though it would soon cover the face, so such growth may be false. As the precursor lands, a ligand already lets go of much of its hold on the metal, so its binding includes that, and its first barriers aren't those of the whole molecule. Whether a search finds such a form is partly chance, and can make similar precursors' binding differ by over 2 eV. The precursor's carbon has no sink in the model's main runs, so any that stays shuts the face, and limits the growth by assumption. A lack of deposition by the precursor alone, or a window's upper end, is therefore no sign that it's stable. In the other limit, if its carbon can also become graphite with no barrier, which may be too easy, the precursor alone first goes on depositing at 175 °C in rev-vdW-DF2. Only bare C atoms and chains become graphite, so any other fragments can jam the face, and delay that by over 100 K. Near or below the simulated amounts of Ni*, DFT's layers rebuild the face or react, so their saturation is unsure, and a real face may go on reacting."}, {"member": "Ni(acac)2", "note": "Perhaps lower in rev-vdW-DF2, r²SCAN+rVV10, optB88-vdW and RPBE. With shared crowding, 398 K. As the precursor lands, a ligand already lets go of much of its hold on the metal, so its binding includes that, and its first barriers aren't those of the whole molecule. Whether a search finds such a form is partly chance, and can make similar precursors' binding differ by over 2 eV. The precursor's carbon has no sink in the model's main runs, so any that stays shuts the face, and limits the growth by assumption. A lack of deposition by the precursor alone, or a window's upper end, is therefore no sign that it's stable. In the other limit, if its carbon can also become graphite with no barrier, which may be too easy, the precursor alone still stops up to 650 °C in rev-vdW-DF2. Other residues, or fragments that don't reach bare C, can still shut the face, so that is no sign of stability either. Near or below the simulated amounts of O*, DFT's layers rebuild the face or react, so their saturation is unsure, and a real face may go on reacting."}, {"member": "Ni(dmap)2", "note": "Perhaps lower in rev-vdW-DF2, r²SCAN+rVV10, optB88-vdW and RPBE. With shared crowding, 398 K. Any metal from the precursor by itself grows at this compound face's rates, though it would soon cover the face, so such growth may be false. As the precursor lands, a ligand already lets go of much of its hold on the metal, so its binding includes that, and its first barriers aren't those of the whole molecule. Whether a search finds such a form is partly chance, and can make similar precursors' binding differ by over 2 eV. The precursor's carbon has no sink in the model's main runs, so any that stays shuts the face, and limits the growth by assumption. A lack of deposition by the precursor alone, or a window's upper end, is therefore no sign that it's stable. In the other limit, if its carbon can also become graphite with no barrier, which may be too easy, the precursor alone first goes on depositing at 200 °C in rev-vdW-DF2. Only bare C atoms and chains become graphite, so any other fragments can jam the face, and delay that by over 100 K. Near or below the simulated amounts of Ni* and O*, DFT's layers rebuild the face or react, so their saturation is unsure, and a real face may go on reacting."}, {"member": "Ni(iPr-amd)2", "note": "Perhaps lower in rev-vdW-DF2, r²SCAN+rVV10, optB88-vdW and RPBE. Any metal from the precursor by itself grows at this compound face's rates, though it would soon cover the face, so such growth may be false. As the precursor lands, a ligand already lets go of much of its hold on the metal, so its binding includes that, and its first barriers aren't those of the whole molecule. Whether a search finds such a form is partly chance, and can make similar precursors' binding differ by over 2 eV. The precursor's carbon has no sink in the model's main runs, so any that stays shuts the face, and limits the growth by assumption. A lack of deposition by the precursor alone, or a window's upper end, is therefore no sign that it's stable. In the other limit, if its carbon can also become graphite with no barrier, which may be too easy, the precursor alone still stops up to 650 °C in rev-vdW-DF2. Other residues, or fragments that don't reach bare C, can still shut the face, so that is no sign of stability either. Near or below the simulated amounts of N*, DFT's layers rebuild the face or react, so their saturation is unsure, and a real face may go on reacting."}, {"member": "Ni(iPr-dad)2", "note": "Perhaps lower in rev-vdW-DF2, r²SCAN+rVV10, optB88-vdW and RPBE. Any metal from the precursor by itself grows at this compound face's rates, though it would soon cover the face, so such growth may be false. The precursor's carbon has no sink in the model's main runs, so any that stays shuts the face, and limits the growth by assumption. A lack of deposition by the precursor alone, or a window's upper end, is therefore no sign that it's stable. In the other limit, if its carbon can also become graphite with no barrier, which may be too easy, the precursor alone first goes on depositing at 625 °C in rev-vdW-DF2. Only bare C atoms and chains become graphite, so any other fragments can jam the face, and delay that by over 100 K. Near or below the simulated amounts of N*, DFT's layers rebuild the face or react, so their saturation is unsure, and a real face may go on reacting."}, {"member": "Ni(tmeda)Cl2", "note": "None up to 923 K in rev-vdW-DF2 and RPBE. Any metal from the precursor by itself grows at this compound face's rates, though it would soon cover the face, so such growth may be false. The precursor's carbon has no sink in the model's main runs, so any that stays shuts the face, and limits the growth by assumption. A lack of deposition by the precursor alone, or a window's upper end, is therefore no sign that it's stable. Only bare C atoms and chains become graphite, so any other fragments can jam the face, and delay that by over 100 K. Each functional takes free Ni(tmeda)Cl2 at its own lowest spin, with 0 unpaired electrons in rev-vdW-DF2, but 2 in r²SCAN+rVV10 and 2 in RPBE. On the face they all began from rev-vdW-DF2's spin, so one that favours another may bind it too weakly, by up to several tenths of an eV. Near or below the simulated amounts of Ni*, DFT's layers rebuild the face or react, so their saturation is unsure, and a real face may go on reacting.", "optB88-vdW": 723.0}, {"member": "NiCp(NO)", "note": "Perhaps lower in rev-vdW-DF2, r²SCAN+rVV10, optB88-vdW and RPBE. With shared crowding, 498 K. Any metal from the precursor by itself grows at this compound face's rates, though it would soon cover the face, so such growth may be false. The precursor's carbon has no sink in the model's main runs, so any that stays shuts the face, and limits the growth by assumption. A lack of deposition by the precursor alone, or a window's upper end, is therefore no sign that it's stable. In the other limit, if its carbon can also become graphite with no barrier, which may be too easy, the precursor alone still stops up to 650 °C in rev-vdW-DF2. Other residues, or fragments that don't reach bare C, can still shut the face, so that is no sign of stability either."}, {"member": "NiCp2", "note": "None up to 923 K in RPBE. Perhaps lower in rev-vdW-DF2, r²SCAN+rVV10 and optB88-vdW. Any metal from the precursor by itself grows at this compound face's rates, though it would soon cover the face, so such growth may be false. The precursor's carbon has no sink in the model's main runs, so any that stays shuts the face, and limits the growth by assumption. A lack of deposition by the precursor alone, or a window's upper end, is therefore no sign that it's stable. In the other limit, if its carbon can also become graphite with no barrier, which may be too easy, the precursor alone first goes on depositing at 375 °C in rev-vdW-DF2. Only bare C atoms and chains become graphite, so any other fragments can jam the face, and delay that by over 100 K."}]}, {"quantity": "the lowest temperature at which the precursor by itself goes on depositing if its carbon can also become graphite with no barrier, in K", "methods_and_checks": ["Our own mean-field simulations of thermal ALD on one face of the film, every 25 °C from 50 to 650 °C, with rate constants from plane-wave DFT: rev-vdW-DF2's structures and vibrations, and each functional's single points. Doses are 10 Pa of the precursor for 2 s and 100 Pa of each co-reactant for 10 s. optB88-vdW is close kin to rev-vdW-DF2, and RPBE has no dispersion, which can give a molecule a false barrier to landing. The model has only the film's own surface and buries free carbon only where a quantity says so, so it can miss the decomposition that ends a real window. It assumes that by-products never return, so that an uphill cycle can run, that a dose of Si or B limits itself, and that just one layer of a compound film can react in a cycle, and mixes freely. It also assumes that H and a co-reactant's own species don't crowd the precursor's, though in DFT's layers they do. Many windows rest on that, so a note gives rev-vdW-DF2's value with shared crowding where it differs. Each cycle has its own list of steps, whose choice can change a carbon-bearing precursor's growth hundreds of times, and decide whether there is any. A full layer can jam, since a step's products need their whole size in it, which can give a false lack of growth. Growth can be very sensitive to those sizes: making one residue 7% smaller cut one cycle's a hundredfold, and giving fragments that differ only in H their own sizes, in place of one, moved some onsets by over 200 K, in several functionals alike. Growth counts as the film's where it's near its composition, the precursor doesn't go on depositing with its residues, and no one foreign solid stays favoured, with over one atom a nm² of its foreign elements on the face, through all the doses (in unlimited growth, the precursor's) of the last cycle, or of most of the last ones where they swing. One usually is after some dose, so a real film may be impure. Growth doesn't count as self-limited where a longer dose of the precursor, or of a co-reactant with Al or Zn, was found to raise the deposit steeply, to several layers. All four functionals put every checked deposition from a halide, a carbonyl or RuO4 too far uphill, by about half of its enthalpy's mean size, so a lack of growth, or etching, may be false even where they agree. This model missed our pass mark against published processes (70% of each outcome right, and temperatures within 50 K, better than guessing their median and 75% in order). So did an earlier version, whose cases guided its changes. It ran at its own doses, on flat faces, and is fitted to no case, but wasn't built blind to any. Growth counted, self-limited or not, at any temperature that the paper tried, unless one foreign solid stayed favoured. The figures are rev-vdW-DF2's. Its new cases are too few for a pass. Of 6 processes that grew the metal, it grew it in 3, but all of those are just old cases with one more dose. In 6 that grew an oxide or a nitride, it grew no metal, but nothing else either. For 7 precursors, its temperatures of decomposition were a mean 219 K from the published ones (42% of the absolute temperature; +162 K with its sign), or 120 K (23%; +40 K) if their carbon can become graphite, against 85 K for guessing their median. Many of the published ones are only upper bounds, and one is disputed. On the old cases, which are no test of the changes, it grew the metal in 19 of the 24 that did (RPBE in 4, and rev-vdW-DF2 in 2 if every adsorbate crowds every other), and wrongly in 3 of the 11 that didn't. It was off by 78 K (16%; +58 K) in 18 lowest reported temperatures of growth, against 47 K for guessing, and by 267 K (50%; +255 K) in 8 of decomposition, or 126 K (24%; +37 K) with graphite, against 86 K. Temperatures outside 50 to 650 °C count as those ends, and without graphite 9 of the 15 precursors didn't decompose below 650 °C. Most of the processes that grew the metal burn the ligands of Ru, Rh or Ir, and none confirms the model's growth from a chloride, or of a silicide or an aluminide. The model also missed our pass mark on published processes for Co, Cu, Ni, Pt, W and four nitrides, with no silicide or aluminide among them. They were listed beforehand, but the model was then changed after runs on closely related cycles, and a few weren't calculated. In rev-vdW-DF2 it grew the metal in 13 of 15 that did (7 if every adsorbate crowds every other, and 4 in RPBE), though two of those were only a Cu precursor's own decomposition. The count stayed at 13 until more of nitrogen's steps were added, which made it 14, but that came after these results had been seen, so the gain is no test. It grew the metal in just 2 of 12 more that had been set aside as poorer tests. It grew a conducting nitride in 2 of 10 that did, and only from 450 °C. Of 28 that gave an oxide, another nitride or nothing, it wrongly grew the conductor in 11 (4 with that crowding), and nothing in 14. With O₂ or O₃ as the only co-reactant, all 12 processes of Co, Cu, Ni and W really gave oxides, but it gave the metal in 7. It was off by a mean 122 K (23% of the absolute temperature; +89 K with its sign) in 11 lowest reported temperatures of growth, most of all on the nitrides, against 79 K for guessing their median. In 11 temperatures of decomposition, many only bounds and none on Cu or Ni, it was off by 264 K (51%; +264 K), or 135 K (26%; +84 K) with graphite, against 66 K. Those figures count as 650 °C the 2 that didn't grow below that, and the 7 that didn't decompose (1 with graphite)."], "members": [{"member": "Ni(CH2CHCH2)2", "note": "Any metal from the precursor by itself grows at this compound face's rates, though it would soon cover the face, so such growth may be false. As the precursor lands, a ligand already lets go of much of its hold on the metal, so its binding includes that, and its first barriers aren't those of the whole molecule. Whether a search finds such a form is partly chance, and can make similar precursors' binding differ by over 2 eV. The precursor's carbon has no sink in the model's main runs, so any that stays shuts the face, and limits the growth by assumption. A lack of deposition by the precursor alone, or a window's upper end, is therefore no sign that it's stable. In the other limit, if its carbon can also become graphite with no barrier, which may be too easy, the precursor alone first goes on depositing at 150 °C in rev-vdW-DF2. Only bare C atoms and chains become graphite, so any other fragments can jam the face, and delay that by over 100 K. Near or below the simulated amounts of Ni* and CH2CHCH2*, DFT's layers rebuild the face or react, so their saturation is unsure, and a real face may go on reacting.", "rev-vdW-DF2": 423.0, "r²SCAN+rVV10": 448.0, "optB88-vdW": 423.0, "RPBE": 498.0}, {"member": "Ni(CH2CHCH2)Cp", "note": "Any metal from the precursor by itself grows at this compound face's rates, though it would soon cover the face, so such growth may be false. As the precursor lands, a ligand already lets go of much of its hold on the metal, so its binding includes that, and its first barriers aren't those of the whole molecule. Whether a search finds such a form is partly chance, and can make similar precursors' binding differ by over 2 eV. The precursor's carbon has no sink in the model's main runs, so any that stays shuts the face, and limits the growth by assumption. A lack of deposition by the precursor alone, or a window's upper end, is therefore no sign that it's stable. In the other limit, if its carbon can also become graphite with no barrier, which may be too easy, the precursor alone first goes on depositing at 175 °C in rev-vdW-DF2. Only bare C atoms and chains become graphite, so any other fragments can jam the face, and delay that by over 100 K. Near or below the simulated amounts of Ni*, DFT's layers rebuild the face or react, so their saturation is unsure, and a real face may go on reacting.", "rev-vdW-DF2": 448.0, "RPBE": 498.0}, {"member": "Ni(CO)4", "note": "Perhaps lower in rev-vdW-DF2 and optB88-vdW. Any metal from the precursor by itself grows at this compound face's rates, though it would soon cover the face, so such growth may be false. The precursor's carbon has no sink in the model's main runs, so any that stays shuts the face, and limits the growth by assumption. A lack of deposition by the precursor alone, or a window's upper end, is therefore no sign that it's stable. In the other limit, if its carbon can also become graphite with no barrier, which may be too easy, the precursor alone first goes on depositing at 50 °C in rev-vdW-DF2. Only bare C atoms and chains become graphite, so any other fragments can jam the face, and delay that by over 100 K. Near or below the simulated amounts of Ni* and O*, DFT's layers rebuild the face or react, so their saturation is unsure, and a real face may go on reacting.", "r²SCAN+rVV10": 348.0, "RPBE": 598.0}, {"member": "Ni(EtCp)2", "note": "No temperature can be given in RPBE. With shared crowding, 448 K. Any metal from the precursor by itself grows at this compound face's rates, though it would soon cover the face, so such growth may be false. The precursor's carbon has no sink in the model's main runs, so any that stays shuts the face, and limits the growth by assumption. A lack of deposition by the precursor alone, or a window's upper end, is therefore no sign that it's stable. In the other limit, if its carbon can also become graphite with no barrier, which may be too easy, the precursor alone first goes on depositing at 400 °C in rev-vdW-DF2. Only bare C atoms and chains become graphite, so any other fragments can jam the face, and delay that by over 100 K.", "rev-vdW-DF2": 673.0, "r²SCAN+rVV10": 723.0}, {"member": "Ni(Me-amd)2", "note": "Any metal from the precursor by itself grows at this compound face's rates, though it would soon cover the face, so such growth may be false. As the precursor lands, a ligand already lets go of much of its hold on the metal, so its binding includes that, and its first barriers aren't those of the whole molecule. Whether a search finds such a form is partly chance, and can make similar precursors' binding differ by over 2 eV. The precursor's carbon has no sink in the model's main runs, so any that stays shuts the face, and limits the growth by assumption. A lack of deposition by the precursor alone, or a window's upper end, is therefore no sign that it's stable. In the other limit, if its carbon can also become graphite with no barrier, which may be too easy, the precursor alone first goes on depositing at 175 °C in rev-vdW-DF2. Only bare C atoms and chains become graphite, so any other fragments can jam the face, and delay that by over 100 K. Near or below the simulated amounts of Ni*, DFT's layers rebuild the face or react, so their saturation is unsure, and a real face may go on reacting.", "rev-vdW-DF2": 448.0, "optB88-vdW": 448.0, "RPBE": 423.0}, {"member": "Ni(acac)2", "note": "No temperature can be given in rev-vdW-DF2, r²SCAN+rVV10, optB88-vdW and RPBE. As the precursor lands, a ligand already lets go of much of its hold on the metal, so its binding includes that, and its first barriers aren't those of the whole molecule. Whether a search finds such a form is partly chance, and can make similar precursors' binding differ by over 2 eV. The precursor's carbon has no sink in the model's main runs, so any that stays shuts the face, and limits the growth by assumption. A lack of deposition by the precursor alone, or a window's upper end, is therefore no sign that it's stable. In the other limit, if its carbon can also become graphite with no barrier, which may be too easy, the precursor alone still stops up to 650 °C in rev-vdW-DF2. Other residues, or fragments that don't reach bare C, can still shut the face, so that is no sign of stability either. Near or below the simulated amounts of O*, DFT's layers rebuild the face or react, so their saturation is unsure, and a real face may go on reacting."}, {"member": "Ni(dmap)2", "note": "Any metal from the precursor by itself grows at this compound face's rates, though it would soon cover the face, so such growth may be false. As the precursor lands, a ligand already lets go of much of its hold on the metal, so its binding includes that, and its first barriers aren't those of the whole molecule. Whether a search finds such a form is partly chance, and can make similar precursors' binding differ by over 2 eV. The precursor's carbon has no sink in the model's main runs, so any that stays shuts the face, and limits the growth by assumption. A lack of deposition by the precursor alone, or a window's upper end, is therefore no sign that it's stable. In the other limit, if its carbon can also become graphite with no barrier, which may be too easy, the precursor alone first goes on depositing at 200 °C in rev-vdW-DF2. Only bare C atoms and chains become graphite, so any other fragments can jam the face, and delay that by over 100 K. Near or below the simulated amounts of Ni* and O*, DFT's layers rebuild the face or react, so their saturation is unsure, and a real face may go on reacting.", "r²SCAN+rVV10": 498.0, "RPBE": 498.0}, {"member": "Ni(iPr-amd)2", "note": "No temperature can be given in rev-vdW-DF2, r²SCAN+rVV10, optB88-vdW and RPBE. With shared crowding, 573 K. Any metal from the precursor by itself grows at this compound face's rates, though it would soon cover the face, so such growth may be false. As the precursor lands, a ligand already lets go of much of its hold on the metal, so its binding includes that, and its first barriers aren't those of the whole molecule. Whether a search finds such a form is partly chance, and can make similar precursors' binding differ by over 2 eV. The precursor's carbon has no sink in the model's main runs, so any that stays shuts the face, and limits the growth by assumption. A lack of deposition by the precursor alone, or a window's upper end, is therefore no sign that it's stable. In the other limit, if its carbon can also become graphite with no barrier, which may be too easy, the precursor alone still stops up to 650 °C in rev-vdW-DF2. Other residues, or fragments that don't reach bare C, can still shut the face, so that is no sign of stability either. Near or below the simulated amounts of N*, DFT's layers rebuild the face or react, so their saturation is unsure, and a real face may go on reacting."}, {"member": "Ni(iPr-dad)2", "note": "No temperature can be given in r²SCAN+rVV10 and optB88-vdW. With shared crowding, none. Any metal from the precursor by itself grows at this compound face's rates, though it would soon cover the face, so such growth may be false. The precursor's carbon has no sink in the model's main runs, so any that stays shuts the face, and limits the growth by assumption. A lack of deposition by the precursor alone, or a window's upper end, is therefore no sign that it's stable. In the other limit, if its carbon can also become graphite with no barrier, which may be too easy, the precursor alone first goes on depositing at 625 °C in rev-vdW-DF2. Only bare C atoms and chains become graphite, so any other fragments can jam the face, and delay that by over 100 K. Near or below the simulated amounts of N*, DFT's layers rebuild the face or react, so their saturation is unsure, and a real face may go on reacting.", "rev-vdW-DF2": 898.0}, {"member": "Ni(tmeda)Cl2", "note": "Any metal from the precursor by itself grows at this compound face's rates, though it would soon cover the face, so such growth may be false. The precursor's carbon has no sink in the model's main runs, so any that stays shuts the face, and limits the growth by assumption. A lack of deposition by the precursor alone, or a window's upper end, is therefore no sign that it's stable. Only bare C atoms and chains become graphite, so any other fragments can jam the face, and delay that by over 100 K. Each functional takes free Ni(tmeda)Cl2 at its own lowest spin, with 0 unpaired electrons in rev-vdW-DF2, but 2 in r²SCAN+rVV10 and 2 in RPBE. On the face they all began from rev-vdW-DF2's spin, so one that favours another may bind it too weakly, by up to several tenths of an eV. Near or below the simulated amounts of Ni*, DFT's layers rebuild the face or react, so their saturation is unsure, and a real face may go on reacting."}, {"member": "NiCp(NO)", "note": "No temperature can be given in rev-vdW-DF2, r²SCAN+rVV10, optB88-vdW and RPBE. Any metal from the precursor by itself grows at this compound face's rates, though it would soon cover the face, so such growth may be false. The precursor's carbon has no sink in the model's main runs, so any that stays shuts the face, and limits the growth by assumption. A lack of deposition by the precursor alone, or a window's upper end, is therefore no sign that it's stable. In the other limit, if its carbon can also become graphite with no barrier, which may be too easy, the precursor alone still stops up to 650 °C in rev-vdW-DF2. Other residues, or fragments that don't reach bare C, can still shut the face, so that is no sign of stability either."}, {"member": "NiCp2", "note": "No temperature can be given in RPBE. With shared crowding, 673 K. Any metal from the precursor by itself grows at this compound face's rates, though it would soon cover the face, so such growth may be false. The precursor's carbon has no sink in the model's main runs, so any that stays shuts the face, and limits the growth by assumption. A lack of deposition by the precursor alone, or a window's upper end, is therefore no sign that it's stable. In the other limit, if its carbon can also become graphite with no barrier, which may be too easy, the precursor alone first goes on depositing at 375 °C in rev-vdW-DF2. Only bare C atoms and chains become graphite, so any other fragments can jam the face, and delay that by over 100 K.", "rev-vdW-DF2": 648.0, "r²SCAN+rVV10": 673.0, "optB88-vdW": 673.0}]}, {"quantity": "the width of the film's window of self-limited growth up to 400 °C, in K (25 for each temperature in it)", "methods_and_checks": ["Our own mean-field simulations of thermal ALD on one face of the film, every 25 °C from 50 to 650 °C, with rate constants from plane-wave DFT: rev-vdW-DF2's structures and vibrations, and each functional's single points. Doses are 10 Pa of the precursor for 2 s and 100 Pa of each co-reactant for 10 s. optB88-vdW is close kin to rev-vdW-DF2, and RPBE has no dispersion, which can give a molecule a false barrier to landing. The model has only the film's own surface and buries free carbon only where a quantity says so, so it can miss the decomposition that ends a real window. It assumes that by-products never return, so that an uphill cycle can run, that a dose of Si or B limits itself, and that just one layer of a compound film can react in a cycle, and mixes freely. It also assumes that H and a co-reactant's own species don't crowd the precursor's, though in DFT's layers they do. Many windows rest on that, so a note gives rev-vdW-DF2's value with shared crowding where it differs. Each cycle has its own list of steps, whose choice can change a carbon-bearing precursor's growth hundreds of times, and decide whether there is any. A full layer can jam, since a step's products need their whole size in it, which can give a false lack of growth. Growth can be very sensitive to those sizes: making one residue 7% smaller cut one cycle's a hundredfold, and giving fragments that differ only in H their own sizes, in place of one, moved some onsets by over 200 K, in several functionals alike. Growth counts as the film's where it's near its composition, the precursor doesn't go on depositing with its residues, and no one foreign solid stays favoured, with over one atom a nm² of its foreign elements on the face, through all the doses (in unlimited growth, the precursor's) of the last cycle, or of most of the last ones where they swing. One usually is after some dose, so a real film may be impure. Growth doesn't count as self-limited where a longer dose of the precursor, or of a co-reactant with Al or Zn, was found to raise the deposit steeply, to several layers. All four functionals put every checked deposition from a halide, a carbonyl or RuO4 too far uphill, by about half of its enthalpy's mean size, so a lack of growth, or etching, may be false even where they agree. This model missed our pass mark against published processes (70% of each outcome right, and temperatures within 50 K, better than guessing their median and 75% in order). So did an earlier version, whose cases guided its changes. It ran at its own doses, on flat faces, and is fitted to no case, but wasn't built blind to any. Growth counted, self-limited or not, at any temperature that the paper tried, unless one foreign solid stayed favoured. The figures are rev-vdW-DF2's. Its new cases are too few for a pass. Of 6 processes that grew the metal, it grew it in 3, but all of those are just old cases with one more dose. In 6 that grew an oxide or a nitride, it grew no metal, but nothing else either. For 7 precursors, its temperatures of decomposition were a mean 219 K from the published ones (42% of the absolute temperature; +162 K with its sign), or 120 K (23%; +40 K) if their carbon can become graphite, against 85 K for guessing their median. Many of the published ones are only upper bounds, and one is disputed. On the old cases, which are no test of the changes, it grew the metal in 19 of the 24 that did (RPBE in 4, and rev-vdW-DF2 in 2 if every adsorbate crowds every other), and wrongly in 3 of the 11 that didn't. It was off by 78 K (16%; +58 K) in 18 lowest reported temperatures of growth, against 47 K for guessing, and by 267 K (50%; +255 K) in 8 of decomposition, or 126 K (24%; +37 K) with graphite, against 86 K. Temperatures outside 50 to 650 °C count as those ends, and without graphite 9 of the 15 precursors didn't decompose below 650 °C. Most of the processes that grew the metal burn the ligands of Ru, Rh or Ir, and none confirms the model's growth from a chloride, or of a silicide or an aluminide. The model also missed our pass mark on published processes for Co, Cu, Ni, Pt, W and four nitrides, with no silicide or aluminide among them. They were listed beforehand, but the model was then changed after runs on closely related cycles, and a few weren't calculated. In rev-vdW-DF2 it grew the metal in 13 of 15 that did (7 if every adsorbate crowds every other, and 4 in RPBE), though two of those were only a Cu precursor's own decomposition. The count stayed at 13 until more of nitrogen's steps were added, which made it 14, but that came after these results had been seen, so the gain is no test. It grew the metal in just 2 of 12 more that had been set aside as poorer tests. It grew a conducting nitride in 2 of 10 that did, and only from 450 °C. Of 28 that gave an oxide, another nitride or nothing, it wrongly grew the conductor in 11 (4 with that crowding), and nothing in 14. With O₂ or O₃ as the only co-reactant, all 12 processes of Co, Cu, Ni and W really gave oxides, but it gave the metal in 7. It was off by a mean 122 K (23% of the absolute temperature; +89 K with its sign) in 11 lowest reported temperatures of growth, most of all on the nitrides, against 79 K for guessing their median. In 11 temperatures of decomposition, many only bounds and none on Cu or Ni, it was off by 264 K (51%; +264 K), or 135 K (26%; +84 K) with graphite, against 66 K. Those figures count as 650 °C the 2 that didn't grow below that, and the 7 that didn't decompose (1 with graphite)."], "members": [{"member": "Ni(CH2CHCH2)2", "note": "With shared crowding, 25 K. Any metal from the precursor by itself grows at this compound face's rates, though it would soon cover the face, so such growth may be false. As the precursor lands, a ligand already lets go of much of its hold on the metal, so its binding includes that, and its first barriers aren't those of the whole molecule. Whether a search finds such a form is partly chance, and can make similar precursors' binding differ by over 2 eV. The precursor's carbon has no sink in the model's main runs, so any that stays shuts the face, and limits the growth by assumption. A lack of deposition by the precursor alone, or a window's upper end, is therefore no sign that it's stable. In the other limit, if its carbon can also become graphite with no barrier, which may be too easy, the precursor alone first goes on depositing at 150 °C in rev-vdW-DF2. Only bare C atoms and chains become graphite, so any other fragments can jam the face, and delay that by over 100 K. NiCl2 leaves as fast as its vapour pressure in the model allows at 525 to 550 °C in r²SCAN+rVV10. That rate is an upper bound, and the pressure can be several powers of ten off, so any etching, onset or end of growth there is unsure. Growth counts as self-limited at 325 °C in RPBE, though it's unlimited at a lower temperature. Only thresholds tell the two apart, so it may still rise in step with the dose. In rev-vdW-DF2 at 75 °C a dose converts or removes nearly all of the main solid in the one layer within reach, so with a deeper reach it might go on. Near or below the simulated amounts of Ni* and CH2CHCH2*, DFT's layers rebuild the face or react, so their saturation is unsure, and a real face may go on reacting.", "rev-vdW-DF2": 0.0, "r²SCAN+rVV10": 0.0, "RPBE": 0.0}, {"member": "Ni(CH2CHCH2)Cp", "note": "With shared crowding, 25 K. At 75 °C in r²SCAN+rVV10 the deposit's ratio of Si to Ni is over an eighth off 1, so some or all of it is another silicide or the metal, though it counts as NiSi. Any metal from the precursor by itself grows at this compound face's rates, though it would soon cover the face, so such growth may be false. As the precursor lands, a ligand already lets go of much of its hold on the metal, so its binding includes that, and its first barriers aren't those of the whole molecule. Whether a search finds such a form is partly chance, and can make similar precursors' binding differ by over 2 eV. The precursor's carbon has no sink in the model's main runs, so any that stays shuts the face, and limits the growth by assumption. A lack of deposition by the precursor alone, or a window's upper end, is therefore no sign that it's stable. In the other limit, if its carbon can also become graphite with no barrier, which may be too easy, the precursor alone first goes on depositing at 175 °C in rev-vdW-DF2. Only bare C atoms and chains become graphite, so any other fragments can jam the face, and delay that by over 100 K. Growth counts as self-limited at 475 °C in RPBE, though it's unlimited at a lower temperature. Only thresholds tell the two apart, so it may still rise in step with the dose. At 50 °C in optB88-vdW the cycles don't settle, but swing, and their mean is given. Such swings need the model's uniform layer, and may not be real. In rev-vdW-DF2 at 75 °C a dose converts or removes nearly all of the main solid in the one layer within reach, so with a deeper reach it might go on. Near or below the simulated amounts of Ni*, DFT's layers rebuild the face or react, so their saturation is unsure, and a real face may go on reacting.", "rev-vdW-DF2": 0.0, "RPBE": 0.0}, {"member": "Ni(CO)4", "note": "With shared crowding, 25 K. Any metal from the precursor by itself grows at this compound face's rates, though it would soon cover the face, so such growth may be false. The precursor's carbon has no sink in the model's main runs, so any that stays shuts the face, and limits the growth by assumption. A lack of deposition by the precursor alone, or a window's upper end, is therefore no sign that it's stable. In the other limit, if its carbon can also become graphite with no barrier, which may be too easy, the precursor alone first goes on depositing at 50 °C in rev-vdW-DF2. Only bare C atoms and chains become graphite, so any other fragments can jam the face, and delay that by over 100 K. NiCl2 leaves as fast as its vapour pressure in the model allows at 525 to 550 °C in r²SCAN+rVV10. That rate is an upper bound, and the pressure can be several powers of ten off, so any etching, onset or end of growth there is unsure. In rev-vdW-DF2 at 50 to 150 °C a dose converts or removes nearly all of the main solid in the one layer within reach, so with a deeper reach it might go on. Near or below the simulated amounts of Ni* and O*, DFT's layers rebuild the face or react, so their saturation is unsure, and a real face may go on reacting.", "rev-vdW-DF2": 0.0, "r²SCAN+rVV10": 0.0, "optB88-vdW": 0.0, "RPBE": 0.0}, {"member": "Ni(EtCp)2", "note": "Any metal from the precursor by itself grows at this compound face's rates, though it would soon cover the face, so such growth may be false. The precursor's carbon has no sink in the model's main runs, so any that stays shuts the face, and limits the growth by assumption. A lack of deposition by the precursor alone, or a window's upper end, is therefore no sign that it's stable. In the other limit, if its carbon can also become graphite with no barrier, which may be too easy, the precursor alone first goes on depositing at 400 °C in rev-vdW-DF2. Only bare C atoms and chains become graphite, so any other fragments can jam the face, and delay that by over 100 K. Growth counts as self-limited at 350 to 375 °C in optB88-vdW, though it's unlimited at a lower temperature. Only thresholds tell the two apart, so it may still rise in step with the dose. At 375 to 400 °C in rev-vdW-DF2 the cycles don't settle, but swing, and their mean is given. Such swings need the model's uniform layer, and may not be real.", "rev-vdW-DF2": 0.0, "r²SCAN+rVV10": 0.0, "optB88-vdW": 0.0, "RPBE": 0.0}, {"member": "Ni(Me-amd)2", "note": "Any metal from the precursor by itself grows at this compound face's rates, though it would soon cover the face, so such growth may be false. As the precursor lands, a ligand already lets go of much of its hold on the metal, so its binding includes that, and its first barriers aren't those of the whole molecule. Whether a search finds such a form is partly chance, and can make similar precursors' binding differ by over 2 eV. The precursor's carbon has no sink in the model's main runs, so any that stays shuts the face, and limits the growth by assumption. A lack of deposition by the precursor alone, or a window's upper end, is therefore no sign that it's stable. In the other limit, if its carbon can also become graphite with no barrier, which may be too easy, the precursor alone first goes on depositing at 175 °C in rev-vdW-DF2. Only bare C atoms and chains become graphite, so any other fragments can jam the face, and delay that by over 100 K. At 125 to 150 °C in rev-vdW-DF2 the cycles don't settle, but swing, and their mean is given. Such swings need the model's uniform layer, and may not be real. In rev-vdW-DF2 at 200 to 250 °C a dose converts or removes nearly all of the main solid in the one layer within reach, so with a deeper reach it might go on. Near or below the simulated amounts of Ni*, DFT's layers rebuild the face or react, so their saturation is unsure, and a real face may go on reacting.", "rev-vdW-DF2": 0.0, "r²SCAN+rVV10": 0.0, "optB88-vdW": 0.0, "RPBE": 0.0}, {"member": "Ni(PF3)4", "rev-vdW-DF2": 0.0, "r²SCAN+rVV10": 0.0, "optB88-vdW": 0.0, "RPBE": 0.0}, {"member": "Ni(acac)2", "note": "With shared crowding, 25 K. As the precursor lands, a ligand already lets go of much of its hold on the metal, so its binding includes that, and its first barriers aren't those of the whole molecule. Whether a search finds such a form is partly chance, and can make similar precursors' binding differ by over 2 eV. The precursor's carbon has no sink in the model's main runs, so any that stays shuts the face, and limits the growth by assumption. A lack of deposition by the precursor alone, or a window's upper end, is therefore no sign that it's stable. In the other limit, if its carbon can also become graphite with no barrier, which may be too easy, the precursor alone still stops up to 650 °C in rev-vdW-DF2. Other residues, or fragments that don't reach bare C, can still shut the face, so that is no sign of stability either. Near or below the simulated amounts of O*, DFT's layers rebuild the face or react, so their saturation is unsure, and a real face may go on reacting.", "rev-vdW-DF2": 0.0, "r²SCAN+rVV10": 0.0, "optB88-vdW": 0.0, "RPBE": 0.0}, {"member": "Ni(dmap)2", "note": "Any metal from the precursor by itself grows at this compound face's rates, though it would soon cover the face, so such growth may be false. As the precursor lands, a ligand already lets go of much of its hold on the metal, so its binding includes that, and its first barriers aren't those of the whole molecule. Whether a search finds such a form is partly chance, and can make similar precursors' binding differ by over 2 eV. The precursor's carbon has no sink in the model's main runs, so any that stays shuts the face, and limits the growth by assumption. A lack of deposition by the precursor alone, or a window's upper end, is therefore no sign that it's stable. In the other limit, if its carbon can also become graphite with no barrier, which may be too easy, the precursor alone first goes on depositing at 200 °C in rev-vdW-DF2. Only bare C atoms and chains become graphite, so any other fragments can jam the face, and delay that by over 100 K. At 50 °C in optB88-vdW the cycles don't settle, but swing, and their mean is given. Such swings need the model's uniform layer, and may not be real. In rev-vdW-DF2 at 100 to 350 °C a dose converts or removes nearly all of the main solid in the one layer within reach, so with a deeper reach it might go on. Near or below the simulated amounts of Ni* and O*, DFT's layers rebuild the face or react, so their saturation is unsure, and a real face may go on reacting.", "rev-vdW-DF2": 0.0, "r²SCAN+rVV10": 0.0, "optB88-vdW": 0.0, "RPBE": 0.0}, {"member": "Ni(iPr-amd)2", "note": "Any metal from the precursor by itself grows at this compound face's rates, though it would soon cover the face, so such growth may be false. As the precursor lands, a ligand already lets go of much of its hold on the metal, so its binding includes that, and its first barriers aren't those of the whole molecule. Whether a search finds such a form is partly chance, and can make similar precursors' binding differ by over 2 eV. The precursor's carbon has no sink in the model's main runs, so any that stays shuts the face, and limits the growth by assumption. A lack of deposition by the precursor alone, or a window's upper end, is therefore no sign that it's stable. In the other limit, if its carbon can also become graphite with no barrier, which may be too easy, the precursor alone still stops up to 650 °C in rev-vdW-DF2. Other residues, or fragments that don't reach bare C, can still shut the face, so that is no sign of stability either. Near or below the simulated amounts of N*, DFT's layers rebuild the face or react, so their saturation is unsure, and a real face may go on reacting.", "rev-vdW-DF2": 0.0, "r²SCAN+rVV10": 0.0, "optB88-vdW": 0.0, "RPBE": 0.0}, {"member": "Ni(iPr-dad)2", "note": "Any metal from the precursor by itself grows at this compound face's rates, though it would soon cover the face, so such growth may be false. The precursor's carbon has no sink in the model's main runs, so any that stays shuts the face, and limits the growth by assumption. A lack of deposition by the precursor alone, or a window's upper end, is therefore no sign that it's stable. In the other limit, if its carbon can also become graphite with no barrier, which may be too easy, the precursor alone first goes on depositing at 625 °C in rev-vdW-DF2. Only bare C atoms and chains become graphite, so any other fragments can jam the face, and delay that by over 100 K. Growth counts as self-limited at 225 to 250 °C in RPBE, though it's unlimited at a lower temperature. Only thresholds tell the two apart, so it may still rise in step with the dose. Near or below the simulated amounts of N*, DFT's layers rebuild the face or react, so their saturation is unsure, and a real face may go on reacting.", "rev-vdW-DF2": 0.0, "r²SCAN+rVV10": 0.0, "optB88-vdW": 0.0, "RPBE": 0.0}, {"member": "Ni(tmeda)Cl2", "note": "At 175 and 250 °C in RPBE the deposit's ratio of Si to Ni is over an eighth off 1, so some or all of it is another silicide or the metal, though it counts as NiSi. Any metal from the precursor by itself grows at this compound face's rates, though it would soon cover the face, so such growth may be false. The precursor's carbon has no sink in the model's main runs, so any that stays shuts the face, and limits the growth by assumption. A lack of deposition by the precursor alone, or a window's upper end, is therefore no sign that it's stable. Only bare C atoms and chains become graphite, so any other fragments can jam the face, and delay that by over 100 K. Each functional takes free Ni(tmeda)Cl2 at its own lowest spin, with 0 unpaired electrons in rev-vdW-DF2, but 2 in r²SCAN+rVV10 and 2 in RPBE. On the face they all began from rev-vdW-DF2's spin, so one that favours another may bind it too weakly, by up to several tenths of an eV. In rev-vdW-DF2 at 50 to 400 °C a dose converts or removes nearly all of the main solid in the one layer within reach, so with a deeper reach it might go on. Near or below the simulated amounts of Ni*, DFT's layers rebuild the face or react, so their saturation is unsure, and a real face may go on reacting.", "rev-vdW-DF2": 0.0, "r²SCAN+rVV10": 0.0, "optB88-vdW": 0.0, "RPBE": 100.0}, {"member": "NiCl2", "note": "At 175 and 275 °C in RPBE the deposit's ratio of Si to Ni is over an eighth off 1, so some or all of it is another silicide or the metal, though it counts as NiSi. For this halide the functionals may err downhill. rev-vdW-DF2's enthalpy of NiCl2(g) → Ni(s) + Cl2(g) at 25 °C is 0.29 eV, 63% under CCSD(T)'s 0.78 (which uses the metal's measured sublimation), and optB88-vdW's is near it. So their growth, above all by the precursor alone, may be false or begin too cold. Any metal from the precursor by itself grows at this compound face's rates, though it would soon cover the face, so such growth may be false. In rev-vdW-DF2 NiCl2's dose is over 10,000 times its vapour pressure at 50 to 275 °C, so it would probably just condense there. The model doesn't let it, so any growth there may be false. In rev-vdW-DF2 at 50 to 400 °C a dose converts or removes nearly all of the main solid in the one layer within reach, so with a deeper reach it might go on. Near or below the simulated amounts of Ni*, DFT's layers rebuild the face or react, so their saturation is unsure, and a real face may go on reacting.", "rev-vdW-DF2": 0.0, "r²SCAN+rVV10": 0.0, "optB88-vdW": 0.0, "RPBE": 125.0}, {"member": "NiCp(NO)", "note": "Any metal from the precursor by itself grows at this compound face's rates, though it would soon cover the face, so such growth may be false. The precursor's carbon has no sink in the model's main runs, so any that stays shuts the face, and limits the growth by assumption. A lack of deposition by the precursor alone, or a window's upper end, is therefore no sign that it's stable. In the other limit, if its carbon can also become graphite with no barrier, which may be too easy, the precursor alone still stops up to 650 °C in rev-vdW-DF2. Other residues, or fragments that don't reach bare C, can still shut the face, so that is no sign of stability either.", "rev-vdW-DF2": 0.0, "r²SCAN+rVV10": 0.0, "optB88-vdW": 0.0, "RPBE": 0.0}, {"member": "NiCp2", "note": "Any metal from the precursor by itself grows at this compound face's rates, though it would soon cover the face, so such growth may be false. The precursor's carbon has no sink in the model's main runs, so any that stays shuts the face, and limits the growth by assumption. A lack of deposition by the precursor alone, or a window's upper end, is therefore no sign that it's stable. In the other limit, if its carbon can also become graphite with no barrier, which may be too easy, the precursor alone first goes on depositing at 375 °C in rev-vdW-DF2. Only bare C atoms and chains become graphite, so any other fragments can jam the face, and delay that by over 100 K. Growth counts as self-limited at 600 to 650 °C in rev-vdW-DF2; 475 and 600 to 650 °C in optB88-vdW, though it's unlimited at a lower temperature. Only thresholds tell the two apart, so it may still rise in step with the dose. ", "rev-vdW-DF2": 0.0, "r²SCAN+rVV10": 0.0, "optB88-vdW": 0.0, "RPBE": 0.0}]}]}